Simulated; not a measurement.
{"formula": "Fr2NaLaAt6", "space_group": "Fm-3m", "property": "relaxed structure and formation energy", "method": {"name": "r²SCAN+rVV10", "program": "our DFT code", "known_error": "On compounds with a large volume per atom in our tests, it missed measured formation enthalpies by 0.06 eV per atom and volumes by 1.7% on average."}, "notes": ["A learned potential took the relaxation's first steps, and DFT finished it. No distortion of lower symmetry was looked for, except any that an order of spins or orbitals brings, so the crystal may be unstable against one.", "The values with spin–orbit coupling rest on a further run, with no atom moved. All the others leave it out. In our tests on six compounds, our DFT code and VASP differed by 0.01 eV per atom on average in the coupling's effect on the formation energy.", "The hull is built from a list of measured and predicted phases of these elements, in the same method. Most of those were relaxed by a learned potential and then loosely by DFT, which in a few left the potential's cell as it was.", "Our list of phases has no other structure of this formula, so none was compared.", "Nearly all the compounds of At and Fr from which the hull is built are copies of like elements' compounds, so a missing competing phase is likelier than usual.", "Spin–orbit coupling, left out unless a result names it, is strong in At. In our r²SCAN tests it raised four astatides' formation energies by 0.2 eV per At atom, lowered KAtF₄'s by as much, and narrowed the astatides' gaps by up to 0.9 eV.", "Astatine and francium have no stable isotopes, so this crystal is radioactive.", "The gap in r²SCAN+rVV10 is typically 20 to 30% too narrow, by our tests.", "With spin–orbit coupling a gap in r²SCAN+rVV10 is usually too narrow, so it needn't be nearer the real one than the gap without."], "values": {"formation_energy_eV_per_atom": -1.452, "energy_above_hull_meV_per_atom": 26, "band_gap_eV": 3.23, "gap_is_direct": true, "least_direct_gap_eV": 3.23, "density_g_per_cm3": 6.08, "volume_Å3_per_atom": 51.05, "magnetic_order": "none", "formation_energy_with_spin_orbit_eV_per_atom": -1.33, "band_gap_with_spin_orbit_eV": 2.6, "least_direct_gap_with_spin_orbit_eV": 2.6, "dimensions_of_bonding": 3, "is_polar": false, "nearest_neighbours_Å": {"Na–At": 3.14, "La–At": 3.21, "Fr–At": 4.49}, "neighbours": {"Fr": "12 At at 4.49 Å [FrAt₁₂ cuboctahedron]", "Na": "6 At at 3.14 Å [NaAt₆ octahedron]", "La": "6 At at 3.21 Å [LaAt₆ octahedron]", "At": "1 Na at 3.14 Å, 1 La at 3.21 Å and 4 Fr at 4.49 Å"}, "lowest_mixture_of_other_formulas": [{"formula": "Fr3LaAt6", "space_group": "P4_2/m", "share_of_atoms": 0.667, "formation_energy_eV_per_atom": -1.541, "structure_is_by_analogy": true}, {"formula": "NaAt", "space_group": "Fm-3m", "share_of_atoms": 0.2, "formation_energy_eV_per_atom": -1.26, "structure_is_by_analogy": true}, {"formula": "LaAt3", "space_group": "Cmcm", "share_of_atoms": 0.133, "formation_energy_eV_per_atom": -1.492, "structure_is_by_analogy": true}], "energy_above_that_mixture_meV_per_atom": 26}, "structure": {"cell": {"a": 12.687}, "sites": [["Fr", "8c", 0.25, 0.25, 0.25], ["Na", "4a", 0, 0, 0], ["La", "4b", 0.5, 0.5, 0.5], ["At", "24e", 0.2472, 0, 0]], "relaxed_in": "r²SCAN+rVV10", "before_relaxation": {"source": "a guess, made by putting other elements into another crystal's structure, with its cell estimated from like compounds, by learned potentials and a fit to DFT's volumes", "space_group": "Fm-3m", "cell": {"a": 12.804}, "sites": [["Fr", "8c", 0.25, 0.25, 0.25], ["Na", "4a", 0, 0, 0], ["La", "4b", 0.5, 0.5, 0.5], ["At", "24e", 0.2482, 0, 0]]}}, "notes_on_the_results": {"notes": ["The formation energy is relative to bcc Fr (a calculated form, as the solid has never been made), bcc Na, double hcp La and solid At₂ (a calculated form, as the solid has never been made).", "The relaxed crystal is itself among the listed phases, one built by analogy with a form of Cs₂NaPrI₆.", "No moments survive from a start with parallel spins.", "The band gap is direct, at Γ."]}, "run_times": {"relaxation_and_ground_state": ["The learned potential PET-MAD, first guess at the structure, which DFT may not use (10 atoms): 19 s on 4 vCPUs (AMD EPYC).", "Our DFT code, r²SCAN+rVV10 single point, 2 runs (10 atoms, 16 k-points): 18 s and 51 s (spin-polarised) on 4 vCPUs (Intel Xeon).", "Our DFT code, r²SCAN+rVV10 relaxation (10 atoms, 16 k-points, 16 steps): 5.8 min on 4 vCPUs (Intel Xeon).", "Our DFT code, r²SCAN+rVV10 relaxation (10 atoms, 5×5×5 k-mesh, 2 steps): 13 s on 16 vCPUs (AMD EPYC).", "Our DFT code, r²SCAN+rVV10 single point with band energies, 2 runs (10 atoms, 3×3×3 k-mesh): 25 s (bands at 2 k-points) and 40 s (bands at 22 k-points) on 4 vCPUs (Intel Xeon).", "Our DFT code, r²SCAN+rVV10+SOC single point with band energies, 2 runs (10 atoms, 16 k-points): 74 s (bands at 7 k-points) and 2.8 min (with a search for the band edges over many further k-points) on 16 vCPUs (Intel Xeon).", "Together these used 1.7 vCPU-hours."]}}